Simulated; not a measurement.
{"property": "how strain changes a point defect's energies", "host": "In0.5Ga0.5As ordered in (001) planes", "formula": "InGaAs2", "defect": "Si on a site of In", "symbol": "Si_In", "method": "Plane-wave PAW DFT, in a supercell of 256 sites with one k-point away from Γ, Gaussian smearing of 0.01 eV and no symmetry, at 0 K and without vibrations, dispersion or spin–orbit coupling. Each charge starts from its own lowest site, structure and spin, which a search of many sites, rebonded shapes and random moves had found in r²SCAN and HSE06, without strain and with an older build. HSE06 relaxed the atoms to 0.005 eV/Å without strain, and to 0.01 at each strain of the series. DD-r²SCAN and r²SCAN each moved the atoms again, without strain. Each method has its own lattice and elastic constants, and its cutoff's middle is 390 eV in HSE06, 450 eV in DD-r²SCAN and 450 eV in r²SCAN. DD-r²SCAN is a dielectric-dependent global hybrid on r²SCAN, whose 8.0% of exact exchange is the inverse of r²SCAN's optical permittivity. Each relaxed cell was searched for lower electronic states. A strained one starts from the unstrained structure and magnetic order, so another form may come lower under strain. Dipoles come from the stress less the perfect supercell's, averaged over the defect's own symmetry. Charged formation energies have Kumagai and Oba's correction, with r²SCAN's static permittivity and its slope in the strain. Their dipoles take the band edge's own slope, in place of the program's estimated offset.", "known_error": "Against measurements, and as a share of their mean size, HSE06 missed the volumes of 12 dopants in Si, Ge, GaAs and diamond by 20% on average, the pressure shifts of 16 levels in Si, Ge, GaAs and InP by 19%, and the traceless dipoles of 6 defects in Si and diamond by 26%, with every clear sign right. Most of those levels' shifts are largely the band's own. No other host was checked, and so no oxide or nitride.", "definitions": "Strain and stress are positive in tension. The conventional cell's a lies along x and its b in the plane of x and y, and tensors are listed as xx, yy, zz, yz, xz and xy. The elastic dipole is minus the formation energy's slope in the strain, with the atoms' chemical potentials fixed. The relaxation volume is that energy's slope in the pressure, where 1 Å³ is 6.24 meV/GPa. It's the crystal's change of volume at a fixed number of sites. An atom's listed neighbours are only its nearest, and may leave out bonds that are over about a tenth longer. This ordered cell's [1 0 0] is zinc blende's [1 1 0]. A charged defect's values depend on where its electrons go, and have the Fermi level tied to the valence band's top unless they name the conduction band. Where a strain splits either edge, dipoles and slopes take its mean, while the series takes the highest valence state and the lowest conduction one. Under biaxial strain the crystal is a film on the named plane with a free face, and under uniaxial stress a bar along the named direction with free sides, both by linear elasticity. The values hold only for the printed form and its copies under the host's symmetry. Any form on an unlike site or along an unlike bond wasn't strained, though it can lie close in energy and have slopes of the other sign.", "notes": [], "host_crystal": {"space_group": "P-4m2", "a_b_c_Å": {"HSE06": [4.16, 4.16, 5.926], "DD-r²SCAN": [4.144, 4.144, 5.91], "r²SCAN": [4.153, 4.153, 5.922]}, "volume_per_atom_Å3": {"HSE06": 25.64, "DD-r²SCAN": 25.38, "r²SCAN": 25.54}, "bulk_modulus_GPa": {"HSE06": 64, "DD-r²SCAN": 66, "r²SCAN": 64}, "elastic_constants_in_HSE06_GPa": {"C11": 119, "C12": 24, "C13": 47, "C33": 100, "C44": 47, "C66": 25}, "band_gap_eV": {"HSE06": 0.61, "DD-r²SCAN": 0.67, "r²SCAN": 0.3}, "gap_under_pressure_meV_per_GPa": {"HSE06": 103.9, "DD-r²SCAN": 99.5, "r²SCAN": 96.0}, "dipole_to_add_per_unit_charge_for_the_conduction_band_in_HSE06_eV": [5.9, 5.9, 8.3, 0.0, 0.0, 0.0]}, "states": [{"charge": 1, "net_spin_μB": 0, "structure_in_HSE06": {"point_group_within_0.04_Å": "-42m", "in_words": "One Si has 4 As at 2.41 Å, and lies on a site of In, which in the perfect crystal has 4 neighbours at a mean 2.62 Å.", "nearest_atoms_Å": ["Si 0.00 0.00 0.00", "As 0.00 1.92 1.46", "As 1.92 0.00 -1.46", "As -1.92 0.00 -1.46", "As 0.00 -1.92 1.46"]}, "Bader_charges_and_volumes_in_HSE06": "Si +1.10 e and 15.6 Å³; the perfect host's As -0.83 e and 31.3 Å³; the perfect host's Ga +0.83 e and 17.1 Å³; the perfect host's In +0.84 e and 22.9 Å³", "elastic_dipole_eV": {"HSE06": [-4.1, -4.1, -8.2, 0.0, 0.0, 0.0], "DD-r²SCAN": [-4.1, -4.1, -8.3, 0.0, 0.0, 0.0], "r²SCAN": [-3.9, -3.9, -8.0, 0.0, 0.0, 0.0]}, "relaxation_volume_Å3": {"HSE06": -13.6, "DD-r²SCAN": -13.1, "r²SCAN": -13.0}, "relaxation_volume_with_the_Fermi_level_at_the_conduction_band_Å3": {"HSE06": 3.1, "DD-r²SCAN": 2.8, "r²SCAN": 2.4}, "slopes_of_the_formation_energy": {"meV_per_%_of_biaxial_strain": {"(0 0 1)": {"HSE06": 6, "DD-r²SCAN": 3, "r²SCAN": 2}}, "meV_per_%_of_strain_under_uniaxial_stress": {"[1 0 0]": {"HSE06": 3, "DD-r²SCAN": 1, "r²SCAN": 1}}}}], "agreement_of_the_methods": "Each of the defect's volumes and slopes has 3 methods. Of the 2 that aren't close to zero, they agree on every sign, and their range is a median 14% of the largest size.", "series_in_HSE06": {"hydrostatic_pressure": {"volume_change_%": [-1.5, 0.0, 1.5], "pressure_GPa": [1.0, 0.0, -0.92], "band_gap_eV": [0.708, 0.608, 0.509], "charge_+1": {"change_in_formation_energy_meV": [-83, 0, 79], "the_same_at_the_conduction_band_meV": [17, 0, -20], "mean_distance_from_Si_to_its_4_nearest_As_Å": [2.401, 2.412, 2.424]}}, "biaxial_strain_on_(0 0 1)": {"strain_%": [-2.0, -1.0, 0.0, 1.0, 2.0], "stress_GPa": [-2.12, -1.02, 0.0, 0.96, 1.85], "volume_change_per_unit_strain": 1.05, "band_gap_eV": [0.675, 0.645, 0.608, 0.566, 0.484], "rise_of_the_valence_top_beyond_its_mean_slope_meV": [7, 2, 0, 1, 41], "what_spin–orbit_coupling_would_add_to_that_rise_meV": [1, 0, 0, 0, -10], "charge_+1": {"change_in_formation_energy_meV": [-4, -4, 0, 7, 52], "the_same_at_the_conduction_band_meV": [63, 33, 0, -35, -72], "mean_distance_from_Si_to_its_4_nearest_As_Å": [2.399, 2.406, 2.412, 2.419, 2.426]}}, "uniaxial_stress_along_[1 0 0]": {"strain_%": [-1.0, 0.0, 1.0], "stress_GPa": [-0.99, 0.0, 0.95], "volume_change_per_unit_strain": 0.52, "band_gap_eV": [0.587, 0.608, 0.552], "rise_of_the_valence_top_beyond_its_mean_slope_meV": [39, 0, 36], "what_spin–orbit_coupling_would_add_to_that_rise_meV": [-29, 0, -25], "charge_+1": {"change_in_formation_energy_meV": [36, 0, 38], "the_same_at_the_conduction_band_meV": [15, 0, -18], "mean_distance_from_Si_to_its_4_nearest_As_Å": [2.409, 2.412, 2.416]}}}, "run_times": ["HSE06 relaxation and search for lower states of the perfect supercell, in the DFT code (256 atoms): 104 s on one H200.", "HSE06 relaxation and search for lower states, in the DFT code (256 atoms): 113 s on one H200.", "HSE06 relaxations and searches for lower states under strain of the perfect supercell, in the DFT code, 3 runs (256 atoms): 194 to 353 s each on one H200.", "HSE06 relaxations and searches for lower states under strain, in the DFT code (256 atoms): 782 s on one H200.", "DD-r²SCAN relaxation and search for lower states of the perfect supercell, in the DFT code (256 atoms): 133 s on one H200.", "DD-r²SCAN relaxation and search for lower states, in the DFT code (256 atoms): 139 s on one H200.", "r²SCAN relaxation and search for lower states of the perfect supercell, in the DFT code (256 atoms): 312 s on 32 vCPUs (AMD EPYC).", "r²SCAN relaxation and search for lower states, in the DFT code (256 atoms): 491 s on 32 vCPUs (AMD EPYC)."]}